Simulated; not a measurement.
{"material": "P4₁2₁2 TeO₂(101) on P6₃mc AlN(10-10)", "family": "junctions of semiconductors and insulators", "design": {"substrate": "AlN", "film": "TeO2", "fit": 1}, "method": "One abrupt interface between two stoichiometric slabs in vacuum, at 0 K, with the film strained to the substrate. Indices are on the axes of each space group's standard setting. Each crystal was relaxed beforehand in r²SCAN+rVV10 in VASP. The learned potential PET-MAD ranked its faces and endings, and with D3 chose the arrangement, and but for magnetic metals and some other magnets set the film's thinning and inner displacements and each slab's far face, which DFT holds as they are. r²SCAN+rVV10 in our DFT code (PAW, 480 eV, dipole correction) relaxed up to 6 Å on each side of the interface, and the same atoms of each slab alone, for up to three pairs of endings. The values are those of the pair with the highest work of separation less the cost of its two cuts, which is the potential's less what the bare slabs gain in DFT. Band edges are those of the unstrained bulk crystals in HSE06, plus any spin–orbit shift from r²SCAN in VASP, lined up by the atoms' potentials in each slab's middle, and followed to the interface along any field there.", "check_against_measurements": {"summary": "The valence offsets were compared with published measurements on 103 pairs, whatever face was measured, and the conduction offsets on 40, many of them derived from measured gaps. They were 0.91 and 0.93 eV off (root mean square). Half of the valence offsets were within 0.38 eV, but 19 missed by over 1 eV, and the worst by 3.9 eV. Sorted afterwards, those with a face that is said to be made neutral by a partly filled plane, or with a warning of a field, did no better than predicting no change, and those with a gap of over 6 eV were about 1.2 eV off. The work and the dipole are unchecked. About a fifth of the library was added after this comparison: most of its magnets, ordered alloys and semimetals, every crystal of over 24 atoms, and those with Pr, Nd or a noble gas.", "properties": {"valence offset": {"bar": "missed, with a mean error in a change of 0.92 eV, against a bar of 0.35 and 1.76 for predicting no change", "least_change_taken_as_resolved": "0.95 eV"}, "conduction offset": {"bar": "missed, with a mean error in a change of 0.70 eV, against a bar of 0.35 and 1.42 for predicting no change", "least_change_taken_as_resolved": "0.95 eV"}}}, "warnings": ["Nothing tests how far the two crystals would react in time, or whether this interface could be grown. Other faces, endings or oxygen contents can give very different values."], "caution": "Some of these results are doubtful; see the notes after them.", "substrate": {"formula": "AlN", "space_group": "P6_3mc", "lattice_lengths_A": [3.102, 3.102, 4.972], "face": "(10-10)", "cells_in_the_ending": 1, "outer_planes_before_relaxing": "AlN, AlN at 0.9 Å, AlN at 2.7 Å", "on_the_relaxed_bare_face": "each element's outermost atom lies at a depth of 0.0 Å for N and 0.2 Å for Al", "hse06_gap_eV": 5.64, "r2scan_rvv10_gap_without_spin_orbit_coupling_eV": 4.88, "spin_orbit_coupling_included": false, "bare_ionisation_energy_eV": 6.85, "bare_electron_affinity_eV": 1.21}, "film": {"formula": "TeO2", "space_group": "P4_12_12", "lattice_lengths_A": [4.776, 4.776, 7.6], "face": "(101)", "cells_in_the_ending": 1, "outer_planes_before_relaxing": "TeO₂, TeO at 0.9 Å, O at 1.2 Å, TeO at 1.7 Å", "on_the_relaxed_bare_face": "each element's outermost atom lies at a depth of 0.0 Å for O and 0.0 Å for Te", "note": "The lattice lengths are the unstrained crystal's, and the bare levels the strained film's.", "hse06_gap_eV": 4.13, "r2scan_rvv10_gap_without_spin_orbit_coupling_eV": 3.46, "spin_orbit_coupling_included": true, "bare_ionisation_energy_eV": 6.95, "bare_electron_affinity_eV": 2.82}, "fit": "1 cell of TeO₂(101) on 3 of AlN(10-10), with [010] along [0001], in 46.3 Å² and 144 atoms; the film is strained by +4.1% and +3.7% in the plane and −3.9% along its normal", "values": {"valence_offset_eV": -0.9, "conduction_offset_eV": -2.42, "work_of_separation_J_per_m2": 1.8, "shortest_distance_across_A": 1.81, "interface_dipole_eV": -0.8, "alignment": "staggered (type II), with the lower conduction edge in TeO₂ and the higher valence edge in AlN"}, "standard_errors": {}, "definitions": {"valence_offset_eV": "The film's valence edge less the substrate's.", "conduction_offset_eV": "The film's conduction edge less the substrate's.", "work_of_separation_J_per_m2": "The energy to part the interface into two relaxed slabs, with the film still strained.", "shortest_distance_across_A": "The shortest distance between an atom of the substrate and one of the film.", "interface_dipole_eV": "How far joining raises the film's levels against the substrate's, from where a common vacuum level puts them."}, "search": ["the learned potential PET-MAD, with D3's dispersion, relaxed 32 placings, and has a work of separation of 1.43 J/m² for this one", "AlN ends, before relaxing and in one cell of its face, in AlN, AlN at 0.9 Å, AlN at 2.7 Å", "TeO₂ ends, before relaxing and in one cell of its face, in TeO₂, TeO at 0.9 Å, O at 1.2 Å, TeO at 1.7 Å", "TeO₂ is chiral, and the search may have laid it in either hand"], "other_endings": [], "bonding": "shortest distance across 1.81 Å (O–Al, the film's atom first); contacts within 1.17 times their covalent radii and 0.7 Å of both atoms' shortest: O–Al 6.5 per nm² at 1.81–1.85 Å, Te–N 2.2 per nm² at 1.99 Å", "structure": {"cell_A": [[0.0, 4.972, 0.0], [-9.305, 0.0, 0.0], [0.0, 0.0, 50.4]], "symbols": "Al N Al N Al N Al N Al N Al N Al N Al N Al N Al N Al N Al N Al N Al N Al N Al N Al N Al N Al N Al N Al N Al N Al N Al N Al N Al N Al N Al N Al N Al N Al N Al N Al N Al N Al N Al N Al N Al N Al N Al N Al N Al N Te O O O Te O O Te O O O Te Te O O O Te O O Te O O O Te Te O O O Te O O Te O O O Te Te O O O Te O O Te O O O Te Te O O O Te O O Te O O O Te", "substrate_atoms": 84, "positions_from_the_learned_potential_A": [[-3.1, 4.84, 6.92], [-3.1, 3.09, 6.73], [-4.65, 2.5, 7.49], [-4.65, 0.6, 7.56], [-4.65, 4.95, 9.4], [-4.65, 3.06, 9.37], [-6.2, 2.49, 10.25], [-6.2, 0.59, 10.25], [-3.1, 4.96, 12.05], [-3.1, 3.07, 12.05], [-4.65, 2.48, 12.94], [-4.65, 0.58, 12.94], [-4.65, 4.96, 14.73], [-4.65, 3.07, 14.73], [-6.2, 2.48, 15.63], [-6.2, 0.58, 15.63], [-3.1, 4.96, 17.42], [-3.1, 3.07, 17.42], [-4.65, 2.48, 18.31], [-4.65, 0.58, 18.31], [-4.66, 4.96, 20.1], [-4.67, 3.07, 20.08], [-6.19, 2.47, 20.99], [-6.17, 0.58, 21.02], [-3.06, 0.03, 22.74], [-3.18, 3.12, 22.71], [-4.66, 2.5, 23.66], [-4.59, 0.59, 23.79], [-0.0, 4.84, 6.92], [-0.0, 3.09, 6.73], [-1.55, 2.5, 7.49], [-1.55, 0.6, 7.56], [-1.55, 4.95, 9.4], [-1.55, 3.06, 9.37], [-3.1, 2.49, 10.25], [-3.1, 0.59, 10.25], [-0.0, 4.96, 12.05], [-0.0, 3.07, 12.05], [-1.55, 2.48, 12.94], [-1.55, 0.58, 12.94], [-1.55, 4.96, 14.73], [-1.55, 3.07, 14.73], [-3.1, 2.48, 15.63], [-3.1, 0.58, 15.63], [-0.0, 4.96, 17.42], [-0.0, 3.07, 17.42], [-1.55, 2.48, 18.31], [-1.55, 0.58, 18.31], [-1.54, 0.0, 20.11], [-1.55, 3.07, 20.11], [-3.13, 2.49, 20.94], [-3.12, 0.6, 20.96], [-9.3, 0.03, 22.86], [-9.3, 3.09, 22.84], [-1.65, 2.47, 23.49], [-1.58, 0.66, 23.58], [-6.21, 4.84, 6.92], [-6.2, 3.09, 6.73], [-7.75, 2.5, 7.49], [-7.76, 0.6, 7.56], [-7.76, 4.95, 9.4], [-7.76, 3.06, 9.37], [-0.0, 2.49, 10.25], [-0.0, 0.59, 10.25], [-6.2, 4.96, 12.05], [-6.2, 3.07, 12.05], [-7.75, 2.48, 12.94], [-7.75, 0.58, 12.94], [-7.75, 4.96, 14.73], [-7.75, 3.07, 14.73], [-9.3, 2.48, 15.63], [-9.3, 0.58, 15.63], [-6.2, 4.96, 17.42], [-6.2, 3.07, 17.42], [-7.75, 2.48, 18.31], [-7.75, 0.58, 18.31], [-7.75, 0.0, 20.14], [-7.75, 3.07, 20.11], [-9.3, 2.47, 21.02], [-0.0, 0.58, 20.99], [-6.23, 4.96, 22.86], [-6.16, 3.07, 22.78], [-7.7, 2.4, 23.6], [-7.75, 0.6, 23.59], [-1.84, 0.38, 43.67], [-3.94, 4.52, 43.65], [-0.1, 1.21, 43.67], [-6.73, 0.7, 43.14], [-7.74, 2.29, 42.98], [-2.64, 1.58, 42.45], [-1.18, 4.01, 42.41], [-5.03, 4.82, 42.16], [-6.05, 3.22, 42.12], [-3.73, 3.53, 40.99], [-8.4, 2.12, 41.2], [-1.97, 2.92, 40.99], [-8.09, 0.43, 39.9], [-1.6, 4.66, 39.83], [-6.29, 0.93, 39.65], [-3.62, 1.4, 39.16], [-5.1, 2.6, 38.91], [-9.03, 1.46, 38.62], [-7.65, 3.99, 38.39], [-2.31, 0.12, 38.12], [-3.77, 3.88, 37.88], [-1.14, 3.38, 37.43], [-5.77, 2.12, 37.23], [-8.63, 2.92, 37.17], [-5.49, 0.4, 36.0], [-8.39, 4.66, 35.96], [-3.68, 0.98, 35.82], [-1.02, 1.41, 35.25], [-2.47, 2.6, 35.03], [-6.4, 1.46, 34.73], [-5.01, 3.99, 34.5], [-8.98, 0.12, 34.23], [-1.14, 3.88, 33.99], [-7.81, 3.38, 33.54], [-3.14, 2.12, 33.34], [-6.0, 2.92, 33.28], [-2.85, 0.4, 32.11], [-5.75, 4.66, 32.07], [-1.05, 0.98, 31.94], [-7.69, 1.41, 31.37], [-9.14, 2.6, 31.14], [-3.77, 1.46, 30.84], [-2.38, 3.99, 30.61], [-6.25, 0.08, 30.31], [-7.79, 3.96, 29.99], [-5.2, 3.4, 29.72], [-0.45, 2.13, 29.43], [-3.37, 3.03, 29.26], [-0.22, 0.26, 28.48], [-3.42, 4.35, 27.84], [-7.97, 1.12, 27.63], [-5.6, 0.57, 26.5], [-6.4, 2.26, 26.88], [-1.44, 1.22, 27.3], [-9.29, 3.82, 27.05], [-3.86, 4.9, 25.71], [-4.67, 3.15, 25.42], [-1.98, 3.05, 25.23], [-7.32, 2.77, 25.38], [-0.45, 2.29, 26.01]], "relaxed_positions_A": [[-3.1, 4.84, 6.92], [-3.1, 3.09, 6.73], [-4.65, 2.5, 7.49], [-4.65, 0.6, 7.56], [-4.65, 4.95, 9.4], [-4.65, 3.06, 9.37], [-6.2, 2.49, 10.25], [-6.2, 0.59, 10.25], [-3.1, 4.96, 12.05], [-3.1, 3.07, 12.05], [-4.65, 2.48, 12.94], [-4.65, 0.58, 12.94], [-4.65, 4.96, 14.73], [-4.65, 3.07, 14.73], [-6.2, 2.48, 15.63], [-6.2, 0.58, 15.63], [-3.1, 4.96, 17.42], [-3.1, 3.07, 17.42], [-4.65, 2.48, 18.31], [-4.65, 0.58, 18.31], [-4.65, 4.97, 20.09], [-4.65, 3.08, 20.09], [-6.19, 2.48, 20.99], [-6.17, 0.59, 21.02], [-2.99, 0.03, 22.7], [-3.11, 3.12, 22.73], [-4.62, 2.56, 23.61], [-4.57, 0.64, 23.72], [-0.0, 4.84, 6.92], [-0.0, 3.09, 6.73], [-1.55, 2.5, 7.49], [-1.55, 0.6, 7.56], [-1.55, 4.95, 9.4], [-1.55, 3.06, 9.37], [-3.1, 2.49, 10.25], [-3.1, 0.59, 10.25], [0.0, 4.96, 12.05], [0.0, 3.07, 12.05], [-1.55, 2.48, 12.94], [-1.55, 0.58, 12.94], [-1.55, 4.96, 14.73], [-1.55, 3.07, 14.73], [-3.1, 2.48, 15.63], [-3.1, 0.58, 15.63], [0.0, 4.96, 17.42], [0.0, 3.07, 17.42], [-1.55, 2.48, 18.31], [-1.55, 0.58, 18.31], [-1.52, 0.0, 20.1], [-1.53, 3.08, 20.11], [-3.09, 2.5, 20.95], [-3.1, 0.61, 20.95], [-9.28, 0.03, 22.89], [-9.28, 3.09, 22.86], [-1.58, 2.47, 23.6], [-1.57, 0.63, 23.64], [-6.21, 4.84, 6.92], [-6.2, 3.09, 6.73], [-7.75, 2.5, 7.49], [-7.76, 0.6, 7.56], [-7.76, 4.95, 9.4], [-7.76, 3.06, 9.37], [-0.0, 2.49, 10.25], [-0.0, 0.59, 10.25], [-6.2, 4.96, 12.05], [-6.2, 3.07, 12.05], [-7.75, 2.48, 12.94], [-7.75, 0.58, 12.94], [-7.75, 4.96, 14.73], [-7.75, 3.07, 14.73], [-9.3, 2.48, 15.63], [-9.3, 0.58, 15.63], [-6.2, 4.96, 17.42], [-6.2, 3.07, 17.42], [-7.75, 2.48, 18.31], [-7.75, 0.58, 18.31], [-7.75, 0.0, 20.13], [-7.74, 3.07, 20.12], [-9.28, 2.48, 21.04], [0.0, 0.58, 21.01], [-6.27, 4.98, 22.83], [-6.16, 3.09, 22.79], [-7.69, 2.43, 23.68], [-7.74, 0.63, 23.63], [-2.24, 0.13, 44.12], [-4.35, 4.28, 44.1], [-0.51, 0.97, 44.11], [-7.14, 0.45, 43.58], [-8.15, 2.04, 43.42], [-3.04, 1.33, 42.9], [-1.59, 3.76, 42.85], [-5.44, 4.58, 42.61], [-6.46, 2.97, 42.56], [-4.13, 3.28, 41.44], [-8.81, 1.88, 41.64], [-2.38, 2.68, 41.44], [-8.5, 0.19, 40.34], [-2.0, 4.42, 40.27], [-6.7, 0.68, 40.1], [-4.03, 1.16, 39.6], [-5.51, 2.35, 39.36], [-9.44, 1.21, 39.06], [-8.05, 3.75, 38.83], [-2.72, -0.13, 38.57], [-4.18, 3.63, 38.33], [-1.55, 3.14, 37.87], [-6.18, 1.87, 37.67], [-9.04, 2.67, 37.61], [-5.89, 0.16, 36.44], [-8.8, 4.41, 36.4], [-4.09, 0.73, 36.27], [-1.43, 1.16, 35.7], [-2.87, 2.35, 35.47], [-6.81, 1.21, 35.17], [-5.42, 3.75, 34.94], [-9.39, -0.13, 34.68], [-1.55, 3.63, 34.44], [-8.22, 3.14, 33.98], [-3.54, 1.87, 33.78], [-6.41, 2.67, 33.73], [-3.26, 0.16, 32.56], [-6.16, 4.41, 32.52], [-1.46, 0.73, 32.38], [-8.1, 1.16, 31.81], [-9.54, 2.35, 31.58], [-4.17, 1.21, 31.29], [-2.79, 3.75, 31.06], [-6.77, -0.12, 30.79], [-8.14, 3.61, 30.51], [-5.39, 3.39, 29.91], [-0.95, 2.02, 29.9], [-3.68, 2.62, 29.82], [-1.12, -0.43, 28.68], [-2.89, 3.97, 28.39], [-7.91, 1.28, 27.76], [-5.61, 0.58, 26.47], [-6.52, 2.23, 27.0], [-1.64, 1.02, 27.49], [-9.48, 3.55, 27.35], [-3.97, 5.01, 25.52], [-4.59, 3.22, 25.3], [-1.78, 2.9, 25.35], [-7.44, 2.83, 25.46], [-0.44, 1.92, 26.27]], "largest_force_eV_per_A": 0.058}, "notes_on_the_results": {"warnings": ["The joined cell has rearranged, moving an atom of O in TeO₂ by 1.7 Å, and another search could end elsewhere.", "The crystals have begun to react or mix, and the values include that. These atoms have lost at least half of their shortest bonds to their own crystal, and are bonded to the other: 2 O of TeO₂ (from Te to Al).", "In the joined cell, through much of the slab of TeO₂, some distances between neighbours have changed by about 0.3 Å beyond any strain, so it may no longer have the structure that is named."]}, "run_times": ["structure search with the learned potential PET-MAD and D3 (144 atoms): 284 s on 16 vCPUs (Intel Xeon).", "r²SCAN+rVV10 potentials and edges of a bulk crystal in our DFT code, 2 runs (4 to 12 atoms): 4 to 5 s each on 16 vCPUs (AMD EPYC).", "HSE06 band edges of a bulk crystal in our DFT code, 2 runs (4 to 12 atoms): 8 to 10 s each on 16 vCPUs (AMD EPYC, Intel Xeon).", "r²SCAN+rVV10 relaxation of a slab in our DFT code, 3 runs (60 to 144 atoms): 48 to 521 s each on 16 vCPUs (AMD EPYC).", "r²SCAN+rVV10 single point of a slab in our DFT code, 3 runs (60 to 144 atoms): 17 to 69 s each on 16 vCPUs (AMD EPYC)."]}